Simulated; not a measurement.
{"series": "Reactions of CH3CH2SH, by its C–H, at models of a dielectric's sites", "what_changes": "the site", "about": "These values are gathered from the members' own records, and the series may have further members that aren't given here. A pair of members is compared in the methods that have both. The methods disagree on it if two put it in opposite orders, each by more than any stated margin, and it's otherwise too close to tell if one is within that margin. Signs are counted likewise. A percentage is null where the mean size is within the margin. Agreement between methods doesn't show that they're right.", "quantities": [{"quantity": "the reaction's enthalpy at 298 K, in kJ/mol", "methods_and_checks": ["Single points in def2-TZVPD in PySCF, on ωB97X-D3(BJ) structures (or in a few cases ωB97X-V's) that the learned potential OrbMol-v2 proposed, with harmonic thermal terms. Each is one reaction of free molecules in the gas, which was listed by rule, and the pair may react faster in another way. Against measurements on small molecules, ωB97M-V missed three of our five marks. Its reaction enthalpies are off by 7 kJ/mol on average (8%) in 27 cases with no transition metal, which passed, and by 20 (24%) in 14 with one, which missed. Its 16 rates of abstraction are off threefold on average, which passed. Its 12 other rates are off twentyfold, and their changes between like cases by 106%, which missed. The worst are its only two of transition metals: Ti(NMe2)4 with NH3 is ten million times too slow, for no known reason, and Fe(CO)4 with H2, which changes spin, 20,000 times too fast. Its 20 activation energies are off by 7 kJ/mol (42%), which missed. In that order CCSD(T), which lacks that Ti case, is off by 6%, 16%, elevenfold, eightfold and 21%. Four more cases have no calculated rate. Nearly all the rates are of silanes and germanes, and none is of Mo, W, Ru, Rh or Ir, nor of an exchange between centres, a silylation, an addition to an oxo or a transfer of O. The second reactant is a small molecule that stands for one site of a surface, and its other groups only cap the bonds that would go on into the solid. It's free in the gas, so it lacks the solid's stiffness, crowding and neighbouring sites, and a cap that bends round and binds can set a value or a trend. Each molecule is taken as a monomer, though some dimerise, as many of Al's do. No site's model was checked against a measurement on a surface. So a small difference between two sites may be chance."], "members": [{"member": "a non-bridging oxygen, which is an Si–O radical (silica, as Si(O)(OSiH3)3): CH3CH2SH + Si(O)(OSiH3)3 → CH2CH2SH + Si(OH)(OSiH3)3", "note": "Its own record has doubts.", "ωB97M-V": -86.9, "PW6B95-D3(BJ)": -84.1, "PBE0-D3(BJ)": -88.2, "r²SCAN-D4": -91.9}, {"member": "a non-bridging oxygen, which is an Si–O radical (silica, as Si(O)(OSiH3)3): CH3CH2SH + Si(O)(OSiH3)3 → CH3CHSH + Si(OH)(OSiH3)3", "note": "Its own record has doubts.", "ωB97M-V": -117.2, "PW6B95-D3(BJ)": -117.8, "PBE0-D3(BJ)": -119.8, "r²SCAN-D4": -122.7}], "agreement": {"margin": 4.0, "all methods": {"on_each_member's_sign": {"agree": 2, "disagree": 0}, "on_each_pair's_order": {"agree": 1, "disagree": 0}}, "PW6B95-D3(BJ) against ωB97M-V": {"on_each_member's_sign": {"agree": 2, "disagree": 0}, "on_each_pair's_order": {"agree": 1, "disagree": 0}, "mean_difference": 1.1, "mean_absolute_difference_as_percent_of_the_mean_size": 1.7, "mean_absolute_difference_in_changes_between_members_as_percent_of_their_mean_size": 11.2}, "PBE0-D3(BJ) against ωB97M-V": {"on_each_member's_sign": {"agree": 2, "disagree": 0}, "on_each_pair's_order": {"agree": 1, "disagree": 0}, "mean_difference": -1.95, "mean_absolute_difference_as_percent_of_the_mean_size": 1.9, "mean_absolute_difference_in_changes_between_members_as_percent_of_their_mean_size": 4.3}, "r²SCAN-D4 against ωB97M-V": {"on_each_member's_sign": {"agree": 2, "disagree": 0}, "on_each_pair's_order": {"agree": 1, "disagree": 0}, "mean_difference": -5.25, "mean_absolute_difference_as_percent_of_the_mean_size": 5.1, "mean_absolute_difference_in_changes_between_members_as_percent_of_their_mean_size": 1.7}}}]}